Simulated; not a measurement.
{"property": "local vibrational modes of a defect", "host": "Hf₀.₅Zr₀.₅O₂ in hafnia's polar orthorhombic form, with Hf and Zr in alternate (001) planes", "formula": "HfZrO4", "defect": "N on a site of O", "symbol": "N_O", "charge": "+3", "space_group_of_the_host": "Pc", "series": ["Local modes of an atom on a site of O in Hf₀.₅Zr₀.₅O₂ in hafnia's polar orthorhombic form, with Hf and Zr in alternate (001) planes", "Local modes of N_O in Hf₀.₅Zr₀.₅O₂ in hafnia's polar orthorhombic form, with Hf and Zr in alternate (001) planes, by charge", "Local modes of N_O(+3) across hosts"], "method": "Every value is calculated by DFT, and not measured, in the plane-wave PAW program VASP 6.6.1, and is in the meta-GGA r²SCAN unless it's under another method's name. The cell has 96 sites, on the lattice of r²SCAN in our DFT code, with one mean-value k-point, a cutoff of 500 eV and the PAW files Hf_sv_GW, N_GW_new, O_GW_new and Zr_sv_GW. Its charge has a uniform background, and its forces no correction for that. Each run began with a rough one in PBEsol, from neutral atoms, whose mismatch in charge can set off a BRMIX warning there. The form and spin that it starts from were the lowest at this charge in HSE06, in a search of many sites, shapes and spins in our DFT code, on an earlier build, in which this charge is stable for some Fermi levels. That leaves out states whose carrier spreads into the host's bands. Such a search misses a lower form in about 4% of cases. r²SCAN relaxed that start, and moved the light atom (N#1) by ±0.02 Å along three axes. The other force constants began as the perfect supercell's in r²SCAN, with guessed springs for new bonds. Those that a local mode needs were then calculated, by further moves along it, until at least 95% of it lay along calculated moves. That analysis is by our own code. To compare methods, the screened hybrid HSE06 and the GGAs PBEsol and RPBE were each set to relax the defect in that cell, and to move it there along the highest of those modes, up to three (only the highest of a degenerate set), allowing for a small change in their shape. All keep that one lattice. Each method's own would change its values. There is no dispersion term, spin–orbit coupling, temperature or zero-point expansion of the lattice.", "lab_check": "For modes of heavier atoms, r²SCAN passed a check against 45 measured lines in semiconductors, with none in an oxide. It found no mode for one. Its harmonic values of the rest were 2.0% off on average and 9% at worst, and its changes between defects in one host were 8% off, with the right sign in 269 of the 270 that were over 3%. HSE06 was about 2% off, and PBEsol and RPBE 3 to 4% too low. Over both H and heavier atoms, 45 isotope shifts were 4.6% off. Most of the measured lines were read in abstracts, reviews and tables, and no mode in a gap of the host's bands was among them.", "known_error": "In 95 defects in oxides, nitrides and other crystals with wide gaps, a cell of about twice this size changed local modes by 0.5% on average and 2.6% at most, but for one that relaxed otherwise. A 2×2×2 k-mesh changed those of about 120 defects by 0.2% on average and 3% at most. Harder PAW files at 950 eV changed 115 defects' modes by 0.5% on average and 7% at most. Moving every atom changed three defects' by at most 0.2%. A mode near a band's edge can count as local in one cell and not in another, and one can be missed if it's weakly localised, above all in a gap, or if it lies mostly on a displaced neighbour. Under 1,000 cm⁻¹ HSE06's values, which come from its forces, are now and then rough. ", "definitions": "A local mode here lies outside the perfect crystal's phonon bands (over 1% above their top, or in a gap and 2.5% clear of them), and has at least 30% of its kinetic energy on the light atoms and their neighbours. The defect's other atoms may have modes of their own, which are given apart, and only where they were calculated and lie over 2% above the bands. The point group is that of the atoms within about 3 Å of the defect, to 0.05 Å. Modes that it makes degenerate are given as one, at their mean, since the cell's shape and its k-points can split them, and can lower the point group too. Wavenumbers are harmonic unless they're called anharmonic, and are for each element's commonest isotope. Whether a mode shows in infrared absorption or Raman scattering isn't calculated. A light atom's force constants and own wavenumbers are with every other atom held, along its three principal axes, and aren't lines of a spectrum. Its quartiles are those of the wavenumbers among which its kinetic energy along that axis is shared once all atoms move. Inside the host's bands these are rough, since they rest mostly on the perfect crystal's force constants, and are no sharp lines. A small v is a vacancy.", "notes": ["In the search r²SCAN preferred a somewhat different structure, so in r²SCAN this one may be metastable."], "structure_in_r²SCAN": {"shape": "One N lies between the sites, with 2 O at 1.44 to 1.46 Å, 1 Zr at 2.17 Å and 2 Hf at 2.20 to 2.78 Å. A 3-fold site of O is empty, 1.43 Å from the N.", "point_group": "C1", "atoms_Å": {"N#1": "0.000 0.000 0.000", "O#2": "-0.284 0.182 -1.404", "O#3": "-1.316 0.054 0.627", "Zr#4": "0.251 1.439 1.609", "Hf#5": "0.583 -1.748 -1.192", "Hf#6": "-2.193 1.294 -1.112"}, "largest_force_left_eV/Å": 0.005}, "electrons_in_r²SCAN": {"net_spin_μB": 0, "least_gap_within_one_spin_at_the_k_point_eV": 3.74, "energies_of_other_net_spins_above_it_unrelaxed_eV": {"2 μB": 3.52}}, "top_of_the_host's_phonon_bands_in_r²SCAN": "784 cm⁻¹, from the force constants of a perfect cell of 144 sites. Those lack the long-range field of the longest longitudinal optical waves, which may lie higher, or in a gap. Without that field a gap among the optical bands can also close, and a mode in it then isn't listed.", "local_modes": [{"r²SCAN_wavenumber_cm⁻¹": 937, "degeneracy": 1, "lies": "20% above the host's phonon bands", "motion": "It mainly stretches O#2–N#1.", "shares_of_its_kinetic_energy": {"N#1": 0.62, "O#2": 0.27, "O#3": 0.09}, "moves_for_a_longest_of_1": {"N#1": "0.64 0.11 0.76", "O#2": "-0.25 0.14 -0.55", "O#3": "-0.36 -0.04 0.05"}, "changes_of_bonds_with_those_moves": {"N#1–O#2": 1.46, "N#1–O#3": 0.58, "N#1–Zr#4": -0.75, "N#1–Hf#5": 0.33, "N#1–Hf#6": 0.76}, "isotopes_in_r²SCAN": [{"change": "¹⁵N in place of ¹⁴N at N#1", "wavenumber_cm⁻¹": 918, "shift_cm⁻¹": -19.2}, {"change": "¹⁸O in place of ¹⁶O at O#2", "wavenumber_cm⁻¹": 924, "shift_cm⁻¹": -13.9}], "by_method_cm⁻¹": {"r²SCAN": 937, "HSE06": 999, "PBEsol": 934, "RPBE": 912}, "methods'_range_as_%_of_their_mean": 9.1}, {"r²SCAN_wavenumber_cm⁻¹": 815, "degeneracy": 1, "lies": "4% above the host's phonon bands, but so near them that the longest longitudinal optical waves, which the cell lacks, may reach it", "motion": "It mainly stretches O#3–N#1.", "shares_of_its_kinetic_energy": {"N#1": 0.63, "O#3": 0.27}, "moves_for_a_longest_of_1": {"N#1": "0.61 -0.46 -0.65", "O#2": "-0.03 -0.02 0.12", "O#3": "-0.56 -0.06 0.23"}, "changes_of_bonds_with_those_moves": {"N#1–O#2": -0.56, "N#1–O#3": 1.44, "N#1–Zr#4": 0.75, "N#1–Hf#5": -0.9, "N#1–Hf#6": 0.44}, "isotopes_in_r²SCAN": [{"change": "¹⁵N in place of ¹⁴N at N#1", "wavenumber_cm⁻¹": 799, "shift_cm⁻¹": -16.5}, {"change": "¹⁸O in place of ¹⁶O at O#3", "wavenumber_cm⁻¹": 803, "shift_cm⁻¹": -12.0}], "by_method_cm⁻¹": {"r²SCAN": 815, "HSE06": 908, "PBEsol": 810, "RPBE": 791}, "methods'_range_as_%_of_their_mean": 14.1}], "light_atoms_in_r²SCAN": [{"atom": "N#1", "neighbours_Å": {"O#2": 1.444, "O#3": 1.459, "Zr#4": 2.173, "Hf#5": 2.195, "Hf#6": 2.778}, "principal_axes": [{"axis": "-0.39 -0.34 -0.86", "force_constant_eV/Å²": 32.9, "own_wavenumber_cm⁻¹": 799, "quartiles_cm⁻¹": [600, 940, 940]}, {"axis": "0.85 -0.48 -0.20", "force_constant_eV/Å²": 24.9, "own_wavenumber_cm⁻¹": 696, "quartiles_cm⁻¹": [430, 820, 820]}, {"axis": "-0.35 -0.81 0.47", "force_constant_eV/Å²": 11.6, "own_wavenumber_cm⁻¹": 474, "quartiles_cm⁻¹": [270, 530, 580]}]}], "bonds_by_method_Å": {"mean from N#1 to O#2 and O#3": {"r²SCAN": 1.451, "HSE06": 1.427, "PBEsol": 1.443, "RPBE": 1.46}}, "host_crystal": {"primitive_cell_Å": ["0.0000 5.0511 0.0000", "-0.0077 0.0000 5.0781", "5.2654 0.0000 -0.0080"], "supercell_matrices": {"96 sites": [[0, 0, 2], [1, 2, 0], [-2, 0, 1]]}}, "run_times": ["r²SCAN relaxation, force constants and local modes, in VASP, in the small cell (96 atoms): 3,336 s on 16 vCPUs (AMD EPYC).", "HSE06 relaxation and displacements, in VASP, in the small cell (96 atoms): 6,351 s on 32 vCPUs (AMD EPYC).", "PBEsol relaxation and displacements, in VASP, in the small cell (96 atoms): 710 s on 16 vCPUs (AMD EPYC).", "RPBE relaxation and displacements, in VASP, in the small cell (96 atoms): 739 s on 16 vCPUs (AMD EPYC).", "r²SCAN single point at another spin, in VASP, in the small cell (96 atoms): 506 s on 16 vCPUs (AMD EPYC)."]}